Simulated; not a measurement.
{"formula": "Sr2MnN3", "space_group": "P-1", "property": "band gap", "method": {"name": "HSE06, without phonons or spin–orbit coupling", "program": "dft", "known_error": "In our tests on 44 magnetic insulators of 3d metals, HSE06 missed the measured gap, mostly an edge of absorption, by 0.7 eV on average, and was usually too wide."}, "notes": ["HSE06 can hold up moments and open a false gap in a compound that is really a metal, as many with one d electron or a mixed valence are.", "Coordinates of k are in the reciprocal axes of the conventional cell.", "The remaining notes are on the crystal's structure and ground state.", "r²SCAN can choose the wrong magnetic order, or give one to a crystal that really has none."], "structure": {"cell": {"a": 5.662, "b": 5.952, "c": 6.641, "alpha": 73.13, "beta": 68.42, "gamma": 64.2}, "sites": [["Sr", "2i", 0.0807, 0.1885, 0.1619], ["Sr", "2i", 0.3418, 0.5566, 0.301], ["Mn", "2i", 0.3632, 0.0587, 0.6805], ["N", "2i", 0.1488, 0.3604, 0.7368], ["N", "2i", 0.3054, 0.9285, 0.4904], ["N", "2i", 0.3846, 0.8373, 0.9109]], "relaxed_in": "r²SCAN", "starting_structure": "a guess, made by putting other elements into another crystal's structure, and relaxing or resizing it with learned potentials"}, "values": {"band_gap_eV": 1.74, "gap_type": "indirect, but nearly direct", "valence_top_at": "zone-boundary point k = (0, 0.5, 0)", "conduction_bottom_at": "zone-boundary point k = (0, 0.5, 0.5)", "least_direct_gap_eV": 1.75, "least_direct_gap_at": "zone-boundary point k = (0, 0.5, 0.5)"}, "ground_state": {"method": "r²SCAN", "program": "dft", "energy_above_hull_meV_per_atom": 0, "band_gap_eV": 0.58, "magnetic_order": "antiferromagnetic"}, "run_times": {"this_property": ["HSE06 single point with band energies (12 atoms, 48 k-points, bands at 9 k-points, spin-polarised): 69 s on 16 vCPUs (AMD EPYC)."]}}